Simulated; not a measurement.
{"series": "Ideal strengths of 2H-WSe2", "what_changes": "the load", "about": "These values are gathered from the members' own records, and the series may have further members that aren't given here. A pair of members is compared in the methods that have both. The methods disagree on it if two put it in opposite orders, each by more than any stated margin, and it's otherwise too close to tell if one is within that margin. Signs are counted likewise. A percentage is null where the mean size is within the margin. Agreement between methods doesn't show that they're right.", "quantities": [{"quantity": "the peak stress, in GPa", "methods_and_checks": [{"for": ["tension along [0 0 0 1]", "tension along [1 0 -1 0]", "tension along [2 -1 -1 0]"], "about": "The ideal strength is the first peak of the true stress against the engineering strain, along a path that keeps the cell's periodicity and the symmetry that the load leaves. It is an upper bound for a crystal with no defects, and real ones usually fail far below it. Each functional followed its own path in VASP 6.6.1 (a patched build), but any value of HSE06's is an estimate from a single point. On the cases calculated so far, the main method missed its check against published measurements, most of them taken from abstracts or at second hand: the limit in tension should be at least the strength of the best whiskers, nanowires and sheets, and was 2.4 times that at the median of 31 axes. But it was over 10% below in 5, mostly fcc metals along [1 1 0], whose measurements are themselves doubtful. Over all, the order was right in 84% of the pairs whose measurements differ by over 30%. "}, {"for": ["shear on (0 0 0 1) along [1 -1 0 0]", "shear on (0 0 0 1) along [2 -1 -1 0]", "shear on (1 0 -1 0) along [-1 2 -1 0]"], "about": "The ideal strength is the first peak of the true stress against the engineering strain, along a path that keeps the cell's periodicity and the symmetry that the load leaves. It is an upper bound for a crystal with no defects, and real ones usually fail far below it. Each functional followed its own path in VASP 6.6.1 (a patched build), but any value of HSE06's is an estimate from a single point. On the cases calculated so far, the main method missed its check against published measurements, most of them taken from abstracts or at second hand: a crystal's lowest limit in shear differed from the stress at an indenter's first pop-in by 38% (1.9 GPa) at the median of 22 crystals, and was the higher in 12, and the order was right in 83% of the pairs whose measurements differ by over 30%. "}], "members": [{"member": "tension along [0 0 0 1]", "r2SCAN+rVV10": 1.71, "rev-vdW-DF2": 1.53, "optB88-vdW": 1.59}, {"member": "tension along [1 0 -1 0]", "r2SCAN+rVV10": 24.2, "rev-vdW-DF2": 22.8, "optB88-vdW": 21.7, "HSE06": 24.5}, {"member": "tension along [2 -1 -1 0]", "note": "In r²SCAN+rVV10 the structure changes abruptly, or the stress dips, just past 17.5% strain and 15.8 GPa, so its highest stress may be another form's. In rev-vdW-DF2 the structure changes abruptly, or the stress dips, just past 17.2% strain and 14.1 GPa, so its highest stress may be another form's. In optB88-vdW the structure changes abruptly, or the stress dips, just past 15.0% strain and 13.5 GPa, so its highest stress may be another form's.", "r2SCAN+rVV10": 15.9, "rev-vdW-DF2": 14.2, "optB88-vdW": 14.3, "HSE06": 16.2}, {"member": "shear on (0 0 0 1) along [1 -1 0 0]", "r2SCAN+rVV10": 0.58, "rev-vdW-DF2": 0.5, "optB88-vdW": 0.42}, {"member": "shear on (0 0 0 1) along [2 -1 -1 0]", "r2SCAN+rVV10": 0.68, "rev-vdW-DF2": 0.57, "optB88-vdW": 0.52}, {"member": "shear on (1 0 -1 0) along [-1 2 -1 0]", "r2SCAN+rVV10": 10.3, "rev-vdW-DF2": 9.23, "optB88-vdW": 8.94, "HSE06": 10.6}], "agreement": {"margin": 0.2, "all methods": {"on_each_member's_sign": {"agree": 6, "disagree": 0}, "on_each_pair's_order": {"agree": 14, "disagree": 0, "too_close_to_tell": 1}}, "rev-vdW-DF2 against r2SCAN+rVV10": {"on_each_member's_sign": {"agree": 6, "disagree": 0}, "on_each_pair's_order": {"agree": 14, "disagree": 0, "too_close_to_tell": 1}, "mean_difference": -0.757, "mean_absolute_difference_as_percent_of_the_mean_size": 8.5, "mean_absolute_difference_in_changes_between_members_as_percent_of_their_mean_size": 7.5}, "optB88-vdW against r2SCAN+rVV10": {"on_each_member's_sign": {"agree": 6, "disagree": 0}, "on_each_pair's_order": {"agree": 14, "disagree": 0, "too_close_to_tell": 1}, "mean_difference": -0.983, "mean_absolute_difference_as_percent_of_the_mean_size": 11.1, "mean_absolute_difference_in_changes_between_members_as_percent_of_their_mean_size": 10.1}, "HSE06 against r2SCAN+rVV10": {"on_each_member's_sign": {"agree": 3, "disagree": 0}, "on_each_pair's_order": {"agree": 3, "disagree": 0}, "mean_difference": 0.3, "mean_absolute_difference_as_percent_of_the_mean_size": 1.8, "mean_absolute_difference_in_changes_between_members_as_percent_of_their_mean_size": 0.0}}}, {"quantity": "the strain at the peak, in per cent", "methods_and_checks": [{"for": ["tension along [0 0 0 1]", "tension along [1 0 -1 0]", "tension along [2 -1 -1 0]"], "about": "The ideal strength is the first peak of the true stress against the engineering strain, along a path that keeps the cell's periodicity and the symmetry that the load leaves. It is an upper bound for a crystal with no defects, and real ones usually fail far below it. Each functional followed its own path in VASP 6.6.1 (a patched build), but any value of HSE06's is an estimate from a single point. On the cases calculated so far, the main method missed its check against published measurements, most of them taken from abstracts or at second hand: the limit in tension should be at least the strength of the best whiskers, nanowires and sheets, and was 2.4 times that at the median of 31 axes. But it was over 10% below in 5, mostly fcc metals along [1 1 0], whose measurements are themselves doubtful. Over all, the order was right in 84% of the pairs whose measurements differ by over 30%. "}, {"for": ["shear on (0 0 0 1) along [1 -1 0 0]", "shear on (0 0 0 1) along [2 -1 -1 0]", "shear on (1 0 -1 0) along [-1 2 -1 0]"], "about": "The ideal strength is the first peak of the true stress against the engineering strain, along a path that keeps the cell's periodicity and the symmetry that the load leaves. It is an upper bound for a crystal with no defects, and real ones usually fail far below it. Each functional followed its own path in VASP 6.6.1 (a patched build), but any value of HSE06's is an estimate from a single point. On the cases calculated so far, the main method missed its check against published measurements, most of them taken from abstracts or at second hand: a crystal's lowest limit in shear differed from the stress at an indenter's first pop-in by 38% (1.9 GPa) at the median of 22 crystals, and was the higher in 12, and the order was right in 83% of the pairs whose measurements differ by over 30%. "}], "members": [{"member": "tension along [0 0 0 1]", "r2SCAN+rVV10": 8.8, "rev-vdW-DF2": 11.9, "optB88-vdW": 10.0}, {"member": "tension along [1 0 -1 0]", "r2SCAN+rVV10": 27.5, "rev-vdW-DF2": 27.5, "optB88-vdW": 27.5}, {"member": "tension along [2 -1 -1 0]", "note": "In r²SCAN+rVV10 the structure changes abruptly, or the stress dips, just past 17.5% strain and 15.8 GPa, so its highest stress may be another form's. In rev-vdW-DF2 the structure changes abruptly, or the stress dips, just past 17.2% strain and 14.1 GPa, so its highest stress may be another form's. In optB88-vdW the structure changes abruptly, or the stress dips, just past 15.0% strain and 13.5 GPa, so its highest stress may be another form's.", "r2SCAN+rVV10": 22.5, "rev-vdW-DF2": 18.8, "optB88-vdW": 22.5}, {"member": "shear on (0 0 0 1) along [1 -1 0 0]", "r2SCAN+rVV10": 5.2, "rev-vdW-DF2": 5.2, "optB88-vdW": 4.4}, {"member": "shear on (0 0 0 1) along [2 -1 -1 0]", "r2SCAN+rVV10": 7.0, "rev-vdW-DF2": 7.0, "optB88-vdW": 7.0}, {"member": "shear on (1 0 -1 0) along [-1 2 -1 0]", "r2SCAN+rVV10": 21.0, "rev-vdW-DF2": 21.0, "optB88-vdW": 21.0}], "agreement": {"margin": 2.0, "all methods": {"on_each_member's_sign": {"agree": 6, "disagree": 0}, "on_each_pair's_order": {"agree": 12, "disagree": 0, "too_close_to_tell": 3}}, "rev-vdW-DF2 against r2SCAN+rVV10": {"on_each_member's_sign": {"agree": 6, "disagree": 0}, "on_each_pair's_order": {"agree": 12, "disagree": 0, "too_close_to_tell": 3}, "mean_difference": -0.1, "mean_absolute_difference_as_percent_of_the_mean_size": 7.4, "mean_absolute_difference_in_changes_between_members_as_percent_of_their_mean_size": 20.0}, "optB88-vdW against r2SCAN+rVV10": {"on_each_member's_sign": {"agree": 6, "disagree": 0}, "on_each_pair's_order": {"agree": 12, "disagree": 0, "too_close_to_tell": 3}, "mean_difference": 0.0667, "mean_absolute_difference_as_percent_of_the_mean_size": 2.2, "mean_absolute_difference_in_changes_between_members_as_percent_of_their_mean_size": 5.9}}}]}